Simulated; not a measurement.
{"material": "R-3m B(01-12) on P-6m2 InSe(0001)", "family": "junctions of semiconductors and insulators", "design": {"substrate": "InSe P-6m2", "film": "B", "fit": 1}, "method": "One abrupt interface between two stoichiometric slabs in vacuum, at 0 K, with the film strained to the substrate. Indices are on the axes of each space group's standard setting. Each crystal was relaxed beforehand in r²SCAN+rVV10 in VASP. The learned potential PET-MAD ranked its faces and endings, and with D3 chose the arrangement, and but for magnetic metals and some other magnets set the film's thinning and inner displacements and each slab's far face, which DFT holds as they are. r²SCAN+rVV10 in our DFT code (PAW, 480 eV, dipole correction) relaxed up to 6 Å on each side of the interface, and the same atoms of each slab alone, for up to three pairs of endings. The values are those of the pair with the highest work of separation less the cost of its two cuts, which is the potential's less what the bare slabs gain in DFT. Band edges are those of the unstrained bulk crystals in HSE06, plus any spin–orbit shift from r²SCAN in VASP, lined up by the atoms' potentials in each slab's middle, and followed to the interface along any field there.", "check_against_measurements": {"summary": "The valence offsets were compared with published measurements on 103 pairs, whatever face was measured, and the conduction offsets on 40, many of them derived from measured gaps. They were 0.91 and 0.93 eV off (root mean square). Half of the valence offsets were within 0.38 eV, but 19 missed by over 1 eV, and the worst by 3.9 eV. Sorted afterwards, those with a face that is said to be made neutral by a partly filled plane, or with a warning of a field, did no better than predicting no change, and those with a gap of over 6 eV were about 1.2 eV off. The work and the dipole are unchecked. About a fifth of the library was added after this comparison: most of its magnets, ordered alloys and semimetals, every crystal of over 24 atoms, and those with Pr, Nd or a noble gas.", "properties": {"valence offset": {"bar": "missed, with a mean error in a change of 0.92 eV, against a bar of 0.35 and 1.76 for predicting no change", "least_change_taken_as_resolved": "0.95 eV"}, "conduction offset": {"bar": "missed, with a mean error in a change of 0.70 eV, against a bar of 0.35 and 1.42 for predicting no change", "least_change_taken_as_resolved": "0.95 eV"}}}, "known_limit": "Our DFT code often warns that a k-mesh, which is shifted off Γ, lacks the crystal's symmetry. For 107 bulk crystals with that warning, the HSE06 gaps were within 0.1 eV of VASP's. Its effect on the slabs is untested.", "warnings": ["Nothing tests how far the two crystals would react in time, or whether this interface could be grown. Other faces, endings or oxygen contents can give very different values."], "caution": "Some of these results are doubtful; see the notes after them.", "substrate": {"formula": "InSe", "space_group": "P-6m2", "lattice_lengths_A": [4.026, 4.026, 16.891], "face": "(0001)", "cells_in_the_ending": 1, "outer_planes_before_relaxing": "Se, In at 1.3 Å", "on_the_relaxed_bare_face": "each element's outermost atom lies at a depth of 0.0 Å for Se and 1.3 Å for In", "hse06_gap_eV": 1.1, "r2scan_rvv10_gap_without_spin_orbit_coupling_eV": 0.79, "spin_orbit_coupling_included": true, "bare_ionisation_energy_eV": 5.66, "bare_electron_affinity_eV": 4.56}, "film": {"formula": "B", "space_group": "R-3m", "lattice_lengths_A": [4.896, 4.896, 12.508], "face": "(01-12)", "cells_in_the_ending": 1, "outer_planes_before_relaxing": "B, B₂ at 0.4 Å, B₂ at 1.0 Å, B₂ at 1.6 Å", "note": "The lattice lengths are the unstrained crystal's, and the bare levels the strained film's.", "hse06_gap_eV": 2.05, "r2scan_rvv10_gap_without_spin_orbit_coupling_eV": 1.59, "spin_orbit_coupling_included": false, "bare_ionisation_energy_eV": 5.23, "bare_electron_affinity_eV": 3.18}, "fit": "3 cells of B(01-12) on 5 of InSe(0001), with [20-2-1] along [1-100], in 70.2 Å² and 260 atoms; the film is strained by −0.2% and −4.9% in the plane and +1.0% along its normal", "values": {"valence_offset_eV": 0.53, "conduction_offset_eV": 1.49, "work_of_separation_J_per_m2": 2.16, "shortest_distance_across_A": 2.03, "interface_dipole_eV": 0.11, "alignment": "staggered (type II), with the lower conduction edge in InSe and the higher valence edge in B"}, "standard_errors": {}, "definitions": {"valence_offset_eV": "The film's valence edge less the substrate's.", "conduction_offset_eV": "The film's conduction edge less the substrate's.", "work_of_separation_J_per_m2": "The energy to part the interface into two relaxed slabs, with the film still strained.", "shortest_distance_across_A": "The shortest distance between an atom of the substrate and one of the film.", "interface_dipole_eV": "How far joining raises the film's levels against the substrate's, from where a common vacuum level puts them."}, "search": ["the learned potential PET-MAD, with D3's dispersion, relaxed 32 placings, and has a work of separation of 2.49 J/m² for this one", "InSe ends, before relaxing and in one cell of its face, in Se, In at 1.3 Å", "B ends, before relaxing and in one cell of its face, in B, B₂ at 0.4 Å, B₂ at 1.0 Å, B₂ at 1.6 Å"], "other_endings": [], "bonding": "shortest distance across 2.03 Å (B–Se, the film's atom first); contacts within 1.17 times their covalent radii and 0.7 Å of both atoms' shortest: B–Se 11.4 per nm² at 2.03–2.13 Å, B–In 1.4 per nm² at 2.40 Å", "structure": {"cell_A": [[0.0, 6.973, 0.0], [-10.065, -3.487, 0.0], [0.0, 0.0, 64.0]], "symbols": "Se In In Se Se In In Se Se In In Se Se In In Se Se In In Se Se In In Se Se In In Se Se In In Se Se In In Se Se In In Se Se In In Se Se In In Se Se In In Se Se In In Se Se In In Se Se In In Se Se In In Se Se In In Se Se In In Se Se In In Se B B B B B B B B B B B B B B B B B B B B B B B B B B B B B B B B B B B B B B B B B B B B B B B B B B B B B B B B B B B B B B B B B B B B B B B B B B B B B B B B B B B B B B B B B B B B B B B B B B B B B B B B B B B B B B B B B B B B B B B B B B B B B B B B B B B B B B B B B B B B B B B B B B B B B B B B B B B B B B B B B B B B B B B B B B B B B B B B B B B B", "substrate_atoms": 80, "positions_from_the_learned_potential_A": [[-8.05, 0.01, 7.36], [-8.05, 2.33, 8.63], [-8.05, 2.32, 11.42], [-8.05, 0.0, 12.69], [-6.04, 1.16, 15.81], [-8.05, 0.0, 17.08], [-8.05, 0.0, 19.87], [-6.04, 1.16, 21.13], [-8.05, 0.0, 24.26], [-8.05, 2.32, 25.52], [-8.05, 2.32, 28.31], [-8.05, 0.0, 29.58], [-6.04, 1.16, 32.7], [-8.06, 0.0, 33.93], [-7.97, -0.47, 36.71], [-5.54, 0.59, 37.57], [-4.02, 0.01, 7.36], [-4.02, 2.33, 8.63], [-4.03, 2.32, 11.42], [-4.03, 0.0, 12.69], [-2.01, 1.16, 15.81], [-4.03, 0.0, 17.08], [-4.03, 0.0, 19.87], [-2.01, 1.16, 21.13], [-4.03, 0.0, 24.26], [-4.03, 2.32, 25.52], [-4.03, 2.32, 28.31], [-4.03, 0.0, 29.58], [-2.01, 1.16, 32.7], [-4.03, 0.04, 33.88], [-3.73, -1.0, 36.38], [-2.23, 0.79, 38.69], [-6.03, 3.49, 7.36], [-6.03, -1.16, 8.63], [-6.04, -1.16, 11.42], [-6.04, 3.49, 12.69], [-4.03, 4.65, 15.81], [-6.04, 3.49, 17.08], [-6.04, 3.49, 19.87], [-4.03, 4.65, 21.13], [-6.04, 3.49, 24.26], [-6.04, -1.16, 25.52], [-6.04, -1.16, 28.31], [-6.04, 3.49, 29.58], [-4.03, 4.65, 32.7], [-6.03, 3.5, 34.02], [-4.8, 3.07, 36.55], [-5.69, 4.27, 38.79], [-10.06, -3.48, 7.36], [-10.06, -1.16, 8.63], [-10.06, -1.16, 11.42], [0.0, 0.0, 12.69], [-8.05, -2.32, 15.81], [0.0, 0.0, 17.08], [0.0, 0.0, 19.87], [-8.05, -2.32, 21.13], [0.0, 0.0, 24.26], [-10.06, -1.16, 25.52], [-10.06, -1.16, 28.31], [0.0, 0.0, 29.58], [-8.05, -2.32, 32.7], [-0.02, 0.02, 33.98], [-0.73, 6.52, 36.66], [-8.52, 4.0, 37.63], [-2.01, 3.49, 7.36], [-2.01, 5.82, 8.63], [-2.01, 5.81, 11.42], [-2.01, 3.49, 12.69], [0.0, 4.65, 15.81], [-2.01, 3.49, 17.08], [-2.01, 3.49, 19.87], [0.0, 4.65, 21.13], [-2.01, 3.49, 24.26], [-2.01, 5.81, 25.52], [-2.01, 5.81, 28.31], [-2.01, 3.49, 29.58], [0.0, 4.65, 32.7], [-2.0, 3.47, 34.1], [-1.99, 3.84, 37.13], [-9.03, 0.79, 38.78], [-2.87, 4.94, 56.64], [-2.48, 3.42, 56.26], [-1.34, 4.57, 56.26], [-4.04, 3.92, 55.72], [-1.87, 6.12, 55.72], [-3.56, 5.63, 55.27], [-1.26, 3.32, 55.13], [-0.86, 5.01, 54.67], [-2.93, 2.94, 54.67], [-2.38, 5.67, 54.03], [-3.58, 4.44, 54.04], [-1.94, 4.0, 53.66], [-2.96, 1.55, 53.23], [-2.52, -0.13, 52.85], [-4.67, 4.61, 52.83], [-0.68, 4.07, 52.2], [-2.01, 2.63, 52.2], [-0.3, 5.74, 51.76], [-4.73, 3.44, 51.6], [-4.36, 5.11, 51.16], [-3.02, -0.42, 51.16], [-2.51, 2.31, 50.5], [-0.34, 4.56, 50.51], [-5.41, 4.11, 50.13], [-3.07, 5.16, 49.69], [-2.62, 3.48, 49.32], [-1.43, 4.72, 49.3], [-4.13, 4.16, 48.65], [-2.11, 6.21, 48.66], [-3.75, -1.14, 48.22], [-1.47, 3.54, 48.05], [-1.1, 5.21, 47.61], [-3.12, 3.16, 47.61], [-2.6, 5.89, 46.95], [-3.79, 4.66, 46.97], [-2.15, 4.21, 46.59], [-3.17, 1.77, 46.14], [-2.72, 0.09, 45.77], [-4.88, 4.81, 45.75], [-0.87, 4.26, 45.11], [-2.2, 2.82, 45.11], [-0.49, 5.93, 44.67], [-4.92, 3.63, 44.51], [-4.54, 5.3, 44.08], [-3.22, -0.23, 44.07], [-2.7, 2.52, 43.42], [-0.55, 4.76, 43.43], [-5.61, 4.33, 43.04], [-3.29, 5.38, 42.61], [-2.83, 3.7, 42.25], [-1.65, 4.93, 42.22], [-4.32, 4.38, 41.59], [-2.32, -0.57, 41.57], [-3.97, -0.92, 41.09], [-1.68, 3.75, 40.96], [-1.21, 5.44, 40.57], [-3.35, 3.28, 40.58], [-2.71, -0.91, 39.85], [-4.01, 4.76, 39.88], [-2.32, 4.36, 39.48], [-9.58, -2.03, 56.64], [-9.19, 3.42, 56.26], [-8.05, -2.41, 56.26], [-0.69, 0.44, 55.72], [-8.58, -0.85, 55.72], [-0.21, 2.15, 55.27], [-7.97, 3.32, 55.13], [-7.57, -1.97, 54.67], [-9.64, 2.94, 54.67], [-9.09, -1.3, 54.03], [-0.22, 0.95, 54.04], [-8.65, -2.97, 53.66], [-9.67, 1.55, 53.23], [-9.23, -0.13, 52.85], [-1.32, 1.12, 52.83], [-7.39, 4.07, 52.2], [-8.72, 2.63, 52.2], [-7.01, -1.24, 51.76], [-1.38, -0.05, 51.6], [-1.0, 1.62, 51.16], [-9.73, -0.42, 51.16], [-9.22, 2.31, 50.5], [-7.05, -2.41, 50.51], [-2.06, 0.62, 50.13], [-9.78, -1.81, 49.69], [-9.33, 3.48, 49.32], [-8.14, -2.26, 49.3], [-0.77, 0.68, 48.65], [-8.82, -0.76, 48.66], [-0.4, 2.35, 48.22], [-8.18, 3.54, 48.05], [-7.81, -1.77, 47.61], [-9.83, 3.16, 47.61], [-9.31, -1.08, 46.95], [-0.43, 1.17, 46.97], [-8.86, -2.77, 46.59], [-9.88, 1.77, 46.14], [-9.43, 0.09, 45.77], [-1.52, 1.33, 45.75], [-7.58, 4.26, 45.11], [-8.91, 2.82, 45.11], [-7.2, -1.04, 44.67], [-1.57, 0.15, 44.51], [-1.19, 1.82, 44.08], [-9.93, -0.22, 44.08], [-9.41, 2.52, 43.43], [-7.26, -2.21, 43.44], [-2.26, 0.84, 43.04], [-10.01, -1.6, 42.64], [-9.55, -3.27, 42.26], [-8.37, -2.04, 42.25], [-0.99, 0.89, 41.6], [-9.04, -0.56, 41.62], [-0.62, 2.56, 41.13], [-8.39, 3.76, 41.0], [-7.93, -1.51, 40.61], [-0.0, 6.77, 40.6], [-9.44, -0.88, 39.93], [-0.65, 1.29, 39.91], [-9.03, -2.54, 39.53], [-6.22, 1.46, 56.64], [-5.84, -0.07, 56.26], [-4.69, 1.08, 56.26], [-7.4, 0.44, 55.72], [-5.22, 2.64, 55.72], [-6.92, 2.15, 55.27], [-4.61, -0.16, 55.13], [-4.21, 1.52, 54.67], [-6.28, -0.54, 54.67], [-5.73, 2.18, 54.03], [-6.93, 0.95, 54.04], [-5.29, 0.52, 53.66], [-6.32, -1.94, 53.23], [-5.88, 3.36, 52.85], [-8.03, 1.12, 52.83], [-4.04, 0.58, 52.2], [-5.37, -0.86, 52.2], [-3.66, 2.25, 51.76], [-8.09, -0.05, 51.6], [-7.71, 1.62, 51.16], [-6.38, 3.07, 51.16], [-5.86, -1.18, 50.5], [-3.7, 1.07, 50.51], [-8.77, 0.62, 50.13], [-6.43, 1.68, 49.69], [-5.98, -0.01, 49.32], [-4.78, 1.23, 49.3], [-7.48, 0.68, 48.65], [-5.46, 2.72, 48.66], [-7.11, 2.35, 48.22], [-4.83, 0.05, 48.05], [-4.45, 1.72, 47.61], [-6.47, -0.32, 47.61], [-5.96, 2.41, 46.95], [-7.14, 1.17, 46.97], [-5.5, 0.72, 46.59], [-6.52, -1.71, 46.14], [-6.07, 3.57, 45.77], [-8.23, 1.33, 45.75], [-4.22, 0.77, 45.11], [-5.55, -0.67, 45.11], [-3.84, 2.44, 44.67], [-8.28, 0.15, 44.51], [-7.9, 1.82, 44.09], [-6.57, 3.26, 44.08], [-6.05, -0.97, 43.42], [-3.9, 1.27, 43.44], [-8.97, 0.84, 43.05], [-6.64, 1.89, 42.64], [-6.19, 0.21, 42.26], [-5.0, 1.44, 42.23], [-7.69, 0.9, 41.63], [-5.67, 2.93, 41.62], [-7.33, 2.58, 41.15], [-5.04, 0.26, 40.97], [-4.58, 1.97, 40.59], [-6.73, -0.2, 40.61], [-6.1, 2.62, 39.93], [-7.4, 1.31, 39.95], [-5.74, 0.94, 39.53]], "relaxed_positions_A": [[-8.05, 0.01, 7.36], [-8.05, 2.33, 8.63], [-8.05, 2.32, 11.42], [-8.05, 0.0, 12.69], [-6.04, 1.16, 15.81], [-8.05, 0.0, 17.08], [-8.05, 0.0, 19.87], [-6.04, 1.16, 21.13], [-8.05, 0.0, 24.26], [-8.05, 2.32, 25.52], [-8.05, 2.32, 28.31], [-8.05, 0.0, 29.58], [-6.04, 1.16, 32.7], [-8.06, 0.01, 33.93], [-7.99, -0.48, 36.7], [-5.52, 0.58, 37.55], [-4.02, 0.01, 7.36], [-4.02, 2.33, 8.63], [-4.03, 2.32, 11.42], [-4.03, 0.0, 12.69], [-2.01, 1.16, 15.81], [-4.03, 0.0, 17.08], [-4.03, 0.0, 19.87], [-2.01, 1.16, 21.13], [-4.03, 0.0, 24.26], [-4.03, 2.32, 25.52], [-4.03, 2.32, 28.31], [-4.03, 0.0, 29.58], [-2.01, 1.16, 32.7], [-4.03, 0.05, 33.87], [-3.68, -0.97, 36.37], [-2.23, 0.78, 38.67], [-6.03, 3.49, 7.36], [-6.03, -1.16, 8.63], [-6.04, -1.16, 11.42], [-6.04, 3.49, 12.69], [-4.03, 4.65, 15.81], [-6.04, 3.49, 17.08], [-6.04, 3.49, 19.87], [-4.03, 4.65, 21.13], [-6.04, 3.49, 24.26], [-6.04, -1.16, 25.52], [-6.04, -1.16, 28.31], [-6.04, 3.49, 29.58], [-4.03, 4.65, 32.7], [-6.03, 3.5, 34.01], [-4.83, 3.08, 36.54], [-5.67, 4.27, 38.78], [-10.06, -3.48, 7.36], [-10.06, -1.16, 8.63], [-10.06, -1.16, 11.42], [0.0, 0.0, 12.69], [-8.05, -2.32, 15.81], [0.0, 0.0, 17.08], [0.0, 0.0, 19.87], [-8.05, -2.32, 21.13], [0.0, 0.0, 24.26], [-10.06, -1.16, 25.52], [-10.06, -1.16, 28.31], [0.0, 0.0, 29.58], [-8.05, -2.32, 32.7], [-0.03, 0.01, 33.96], [-0.71, 6.54, 36.66], [-8.49, 3.97, 37.63], [-2.01, 3.49, 7.36], [-2.01, 5.82, 8.63], [-2.01, 5.81, 11.42], [-2.01, 3.49, 12.69], [0.0, 4.65, 15.81], [-2.01, 3.49, 17.08], [-2.01, 3.49, 19.87], [0.0, 4.65, 21.13], [-2.01, 3.49, 24.26], [-2.01, 5.81, 25.52], [-2.01, 5.81, 28.31], [-2.01, 3.49, 29.58], [0.0, 4.65, 32.7], [-1.99, 3.46, 34.13], [-2.0, 3.81, 37.16], [-9.03, 0.79, 38.77], [-2.88, 4.97, 56.67], [-2.49, 3.45, 56.29], [-1.35, 4.6, 56.29], [-4.06, 3.96, 55.75], [-1.88, 6.16, 55.75], [-3.57, 5.66, 55.3], [-1.27, 3.36, 55.16], [-0.87, 5.04, 54.7], [-2.94, 2.97, 54.7], [-2.39, 5.7, 54.06], [-3.59, 4.47, 54.07], [-1.95, 4.04, 53.69], [-2.97, 1.58, 53.26], [-2.53, -0.1, 52.88], [-4.69, 4.64, 52.87], [-0.69, 4.1, 52.23], [-2.02, 2.66, 52.23], [-0.31, 5.77, 51.79], [-4.75, 3.47, 51.63], [-4.37, 5.14, 51.19], [-3.04, -0.39, 51.19], [-2.52, 2.34, 50.53], [-0.35, 4.59, 50.54], [-5.42, 4.14, 50.16], [-3.09, 5.2, 49.72], [-2.63, 3.51, 49.35], [-1.44, 4.75, 49.33], [-4.14, 4.19, 48.69], [-2.12, 6.24, 48.69], [-3.76, -1.11, 48.25], [-1.48, 3.57, 48.09], [-1.11, 5.24, 47.64], [-3.13, 3.19, 47.64], [-2.61, 5.92, 46.98], [-3.8, 4.69, 47.0], [-2.16, 4.24, 46.62], [-3.18, 1.81, 46.17], [-2.73, 0.12, 45.81], [-4.89, 4.85, 45.79], [-0.88, 4.29, 45.14], [-2.21, 2.85, 45.14], [-0.5, 5.96, 44.7], [-4.93, 3.67, 44.54], [-4.55, 5.33, 44.09], [-3.23, -0.2, 44.1], [-2.69, 2.53, 43.44], [-0.55, 4.78, 43.45], [-5.61, 4.34, 43.07], [-3.3, 5.38, 42.59], [-2.84, 3.7, 42.25], [-1.64, 4.93, 42.24], [-4.33, 4.37, 41.59], [-2.31, -0.57, 41.57], [-3.96, -0.93, 41.07], [-1.68, 3.74, 40.97], [-1.2, 5.43, 40.57], [-3.35, 3.27, 40.58], [-2.7, -0.93, 39.85], [-3.99, 4.75, 39.88], [-2.32, 4.34, 39.48], [-9.59, -2.0, 56.67], [-9.2, 3.45, 56.29], [-8.06, -2.37, 56.29], [-0.7, 0.47, 55.75], [-8.59, -0.82, 55.75], [-0.22, 2.18, 55.3], [-7.98, 3.36, 55.16], [-7.58, -1.93, 54.7], [-9.65, 2.97, 54.7], [-9.1, -1.27, 54.06], [-0.23, 0.98, 54.07], [-8.66, -2.94, 53.69], [-9.68, 1.58, 53.26], [-9.24, -0.1, 52.88], [-1.33, 1.15, 52.87], [-7.4, 4.1, 52.23], [-8.73, 2.66, 52.23], [-7.02, -1.21, 51.79], [-1.39, -0.01, 51.63], [-1.01, 1.66, 51.19], [-9.75, -0.39, 51.19], [-9.23, 2.34, 50.53], [-7.06, -2.38, 50.54], [-2.07, 0.66, 50.16], [-9.8, -1.78, 49.72], [-9.34, 3.51, 49.35], [-8.15, -2.22, 49.33], [-0.79, 0.71, 48.69], [-8.83, -0.73, 48.69], [-0.41, 2.38, 48.25], [-8.19, 3.57, 48.09], [-7.82, -1.73, 47.64], [-9.84, 3.19, 47.64], [-9.32, -1.05, 46.98], [-0.44, 1.2, 47.0], [-8.87, -2.73, 46.62], [-9.89, 1.81, 46.17], [-9.44, 0.12, 45.81], [-1.53, 1.36, 45.79], [-7.59, 4.29, 45.14], [-8.92, 2.85, 45.14], [-7.21, -1.01, 44.7], [-1.58, 0.18, 44.54], [-1.2, 1.85, 44.1], [-9.94, -0.2, 44.1], [-9.4, 2.53, 43.44], [-7.26, -2.19, 43.46], [-2.25, 0.85, 43.07], [-10.02, -1.6, 42.63], [-9.56, -3.28, 42.27], [-8.37, -2.04, 42.27], [-0.98, 0.88, 41.6], [-9.04, -0.57, 41.63], [-0.62, 2.55, 41.12], [-8.38, 3.76, 41.0], [-7.93, -1.51, 40.61], [0.01, 6.76, 40.6], [-9.44, -0.9, 39.92], [-0.64, 1.29, 39.91], [-9.02, -2.56, 39.54], [-6.23, 1.49, 56.67], [-5.85, -0.03, 56.29], [-4.7, 1.11, 56.29], [-7.41, 0.47, 55.75], [-5.23, 2.67, 55.75], [-6.93, 2.18, 55.3], [-4.62, -0.13, 55.16], [-4.22, 1.55, 54.7], [-6.29, -0.51, 54.7], [-5.74, 2.22, 54.06], [-6.94, 0.98, 54.07], [-5.3, 0.55, 53.69], [-6.33, -1.91, 53.26], [-5.89, 3.39, 52.88], [-8.04, 1.15, 52.87], [-4.05, 0.61, 52.23], [-5.38, -0.83, 52.23], [-3.67, 2.28, 51.79], [-8.1, -0.01, 51.63], [-7.72, 1.66, 51.19], [-6.39, 3.1, 51.19], [-5.87, -1.15, 50.53], [-3.71, 1.1, 50.54], [-8.78, 0.66, 50.16], [-6.44, 1.71, 49.72], [-5.99, 0.02, 49.35], [-4.8, 1.26, 49.33], [-7.5, 0.71, 48.69], [-5.47, 2.75, 48.69], [-7.12, 2.38, 48.25], [-4.84, 0.08, 48.09], [-4.46, 1.75, 47.64], [-6.48, -0.29, 47.64], [-5.97, 2.44, 46.98], [-7.15, 1.2, 47.0], [-5.51, 0.75, 46.62], [-6.53, -1.68, 46.17], [-6.08, 3.6, 45.81], [-8.24, 1.36, 45.79], [-4.23, 0.8, 45.14], [-5.56, -0.64, 45.14], [-3.86, 2.47, 44.7], [-8.29, 0.18, 44.54], [-7.91, 1.84, 44.1], [-6.58, 3.29, 44.1], [-6.05, -0.96, 43.44], [-3.9, 1.29, 43.45], [-8.96, 0.85, 43.07], [-6.65, 1.89, 42.63], [-6.2, 0.21, 42.27], [-5.0, 1.44, 42.25], [-7.69, 0.9, 41.63], [-5.67, 2.92, 41.62], [-7.32, 2.57, 41.14], [-5.03, 0.26, 40.98], [-4.57, 1.96, 40.59], [-6.73, -0.2, 40.61], [-6.09, 2.6, 39.93], [-7.38, 1.3, 39.94], [-5.72, 0.92, 39.54]], "largest_force_eV_per_A": 0.043}, "notes_on_the_results": {"warnings": ["The joined cell has rearranged, moving an atom of Se in InSe by 1.8 Å, and another search could end elsewhere.", "The crystals have begun to react or mix, and the values include that. These atoms have lost at least half of their shortest bonds to their own crystal, and are bonded to the other: 2 Se of InSe (from In to B)."]}, "run_times": ["structure search with the learned potential PET-MAD and D3 (260 atoms): 880 s on 16 vCPUs (AMD EPYC).", "r²SCAN+rVV10 potentials and edges of a bulk crystal in our DFT code, 2 runs (8 to 12 atoms): 4 to 7 s each on 16 vCPUs (AMD EPYC).", "HSE06 band edges of a bulk crystal in our DFT code, 2 runs (8 to 12 atoms): 7 to 10 s each on 16 vCPUs (AMD EPYC, Intel Xeon).", "r²SCAN+rVV10 relaxation of a slab in our DFT code, 3 runs (80 to 260 atoms): 116 to 1,360 s each on 16 vCPUs (AMD EPYC, Intel Xeon).", "r²SCAN+rVV10 single point of a slab in our DFT code, 3 runs (80 to 260 atoms): 57 to 353 s each on 16 vCPUs (AMD EPYC, Intel Xeon)."]}